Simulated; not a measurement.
{"formula": "Y2Rh4Ge3", "space_group": "Cmce", "property": "plasma frequency and Fermi velocity", "method": {"name": "r²SCAN", "program": "The DFT code and BoltzTraP2 26.3.1", "known_error": "In our tests on 28 metals, its plasma frequencies missed the measured ones by 13% in the median and were mostly too high, most of all in the magnets Fe and FeSn, at 1.7 and 2.6 times the measured."}, "notes": ["BoltzTraP2 interpolated the bands from 840 irreducible k-points. The sums over the Fermi surface are at 300 K, without spin–orbit coupling. The plasma frequency is Drude's, unscreened. All electrons are taken to have one mean free path λ, which isn't calculated. Correlations that make electrons heavier are left out."], "structure": {"cell": {"a": 5.596, "b": 14.84, "c": 7.338}, "sites": [["Y", "8f", 0, 0.106, 0.415], ["Rh", "8e", 0.25, 0.434, 0.25], ["Rh", "8f", 0, 0.1825, 0.0177], ["Ge", "4a", 0, 0, 0], ["Ge", "8e", 0.25, 0.2666, 0.25]], "relaxed_in": "r²SCAN", "starting_structure": "a guess, made by putting other elements into a known structure and scaling its cell"}, "values": {"plasma_frequency_eV": 2.5, "rms_fermi_velocity_1e5_m_per_s": 2.91, "resistivity_times_mean_free_path_1e-16_ohm_m2": 24.8, "lowest_plasma_frequency_eV": 2.12, "highest_plasma_frequency_eV": 2.94, "resistivity_times_mean_free_path_along_best_axis_1e-16_ohm_m2": 18.5, "resistivity_times_mean_free_path_along_worst_axis_1e-16_ohm_m2": 34.0}, "ground_state": {"method": "r²SCAN", "program": "dft", "energy_above_hull_meV_per_atom": 65, "magnetic_order": "none"}, "notes_on_the_results": {"notes": ["The plasma frequency is 2.94 eV along b, 2.37 along c and 2.12 along a, with a root mean square of 2.50. On their own k-mesh, these sums have 0.48 states per eV and atom at the Fermi level.", "The resistivity times λ is 18.5 × 10⁻¹⁶ Ω m² along b, 26.8 along c and 34.0 along a, with a harmonic mean of 24.8."]}, "run_times": {"this_property": ["r²SCAN single point with band energies, 7 runs (18 atoms, 160 k-points): from 18 s (bands at 60 k-points) to 1.9 min (bands at 840 k-points) on 16 vCPUs, summing to 6.1 min.", "BoltzTraP2, band interpolation and Boltzmann transport, 4 runs (18 atoms, 7 bands): from 3 s (60 irreducible k-points) to 6 s (840 irreducible k-points) on 4 vCPUs (AMD EPYC), summing to 16 s.", "Together these used 98 vCPU-minutes."]}}